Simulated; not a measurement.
{"formula": "Fr3Lu(PO4)2", "space_group": "P-3m1", "property": "orbital make-up of the electronic states", "method": {"name": "r²SCAN, with Löwdin's projections of the states", "program": "our DFT code", "known_error": "In our tests on 61 crystals, our DFT code and VASP agreed within 0.05 eV on a centre and 1 point on a share nine times in ten, but another choice of orbitals often changes a share by 10 to 60% of itself, and typically moves a centre by 0.1 eV, or by 0.3 for an early metal's d and 0.7 for a metal's p."}, "notes": ["Our DFT code projects the states on free atoms' orbitals, made orthogonal by Löwdin's method, and our own script averages over energy, so counts and shares are approximate.", "A shell's centre is the mean energy of the middle 80% of its filled states, over all its element's atoms, and its marks are the means around their 10% and 90% points. Its count includes its share of the bonds, so a formally empty shell has one too.", "What a shell has below the lowest energy that is counted, as in the 2s bands of N, O and F, is left out, so its count can be short.", "Energies are from the valence-band top, and states are counted down to −12 eV. A shell may have gaps between its marks, so its centre is a mean and needn't be a level. Weight in a distant band can pull a mark far out, and the centre too.", "The shares of the highest filled and the lowest empty state are means over any states that are degenerate with them. Those within 0.3 eV can differ, since a flatter band nearby can outweigh that state.", "The d shell of Lu is wide enough to take in part of the neighbours' states, so its weight in the filled states can be too high.", "r²SCAN puts Lu's filled 4f levels too high, so their centre is too shallow.", "These states are calculated without spin–orbit coupling, which would split Lu 4f.", "The remaining notes are on the crystal's structure and ground state.", "Nearly all the compounds of Fr from which the hull is built are copies of like elements' compounds, so a missing competing phase is likelier than usual.", "The gap in r²SCAN is typically 20 to 30% too narrow, by our tests."], "caution": "Some of these results are doubtful; see the notes after them.", "structure": {"cell": {"a": 5.768, "c": 8.76}, "sites": [["Fr", "1a", 0, 0, 0], ["Fr", "2d", "1/3", "2/3", 0.2264], ["Lu", "1b", 0, 0, 0.5], ["P", "2d", "1/3", "2/3", 0.6967], ["O", "2d", "1/3", "2/3", 0.8714], ["O", "6i", 0.1865, 0.8135, 0.6382]], "relaxed_in": "r²SCAN", "starting_structure": "a guess, made by putting other elements into a known structure and scaling its cell"}, "values": {"filled_shells": {"Lu 5d": {"electrons_per_atom": 1.2, "centre_eV": -3.63, "lower_mark_eV": -7.0, "upper_mark_eV": -0.8}, "Lu 4f": {"electrons_per_atom": 14.0, "centre_eV": -1.92, "lower_mark_eV": -2.2, "upper_mark_eV": -1.5}, "P 3p": {"electrons_per_atom": 1.1, "centre_eV": -4.75, "lower_mark_eV": -6.0, "upper_mark_eV": -2.3}, "O 2p": {"electrons_per_atom": 5.1, "centre_eV": -2.29, "lower_mark_eV": -5.9, "upper_mark_eV": -0.2}}, "shares_within_0.3_eV_of_the_valence_band_top_percent": {"O 2p": 96, "Lu 4f": 2, "the rest": 2}, "shares_within_0.3_eV_of_the_conduction_band_bottom_percent": {"Lu 5d": 11, "P 3p": 3, "O 2p": 2, "the rest": 84}, "shares_of_the_highest_filled_state_percent": {"O 2p": 98, "the rest": 1}, "shares_of_the_lowest_empty_state_percent": {"Lu 5d": 9, "P 3p": 2, "O 2p": 1, "the rest": 88}}, "ground_state": {"method": "r²SCAN", "program": "our DFT code", "energy_above_hull_meV_per_atom": 0, "magnetic_order": "none"}, "notes_on_the_results": {"notes": ["The rest of the states lies in shells that aren't named, such as most elements' outer s, or in no orbital, as between the atoms. At the conduction-band bottom it is so large that the named shells are a poor description. Most metals' empty p shells aren't projected on, so their neighbours' counts and shares take in part of that weight."]}, "run_times": {"this_property": ["Our DFT code, r²SCAN single point with density of states (14 atoms, 75 k-points, 847-point k-mesh for the density of states): 26 s on 16 vCPUs (Intel Xeon)."]}}